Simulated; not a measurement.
{"series": "Core-level shifts of the host's atoms around a guest on a site of Sb in zinc-blende GaSb", "what_changes": "the guest and the charge, and with them at times the shape or the kind of site", "about": "These values are gathered from the members' own records, and the series may have further members that aren't given here. A pair of members is compared in the methods that have both. The methods disagree on it if two put it in opposite orders, each by more than any stated margin, and it's otherwise too close to tell if one is within that margin. Signs are counted likewise. A percentage is null where the mean size is within the margin. Agreement between methods doesn't show that they're right.", "quantities": [{"quantity": "the Ga 2p shift of the defect's own Ga, or else of the one whose bonds it changes most, or if our count of bonds finds none, of the one within 5.5 Å that has the largest initial-state shift, against its own site in the perfect crystal (or, if it's on none, the mean of the sites), in eV", "methods_and_checks": ["Each is a ΔSCF shift in VASP, with a whole core hole, on r²SCAN's structure in a cell of 216 sites, and is positive for a higher binding energy. A small v is a vacancy. This method missed its lab check: r²SCAN's shifts of hosts' atoms were a mean 56% off those measured for the same bonds at surfaces, at interfaces and in films, mostly too large at charged defects and too small at neutral ones, and its shifts of guests were 89% off. That of Si–H in silicon had the wrong sign, and no metal's line was checked. With one k-point, atoms that should be alike beside a deep defect in silicon can differ in their places and shifts, and the most shifted of them is the one given. This host's narrow gap probably gives it the same error."], "members": [{"member": "O_Sb(+1)", "note": "The Ga is on or near a site of its own, 2.0 Å from the nearest part of the defect, and has 1 O at 2.02 Å and 3 Sb at 2.67 to 2.75 Å. With the hole the lowest empty level lies only 0.08 eV in PBEsol above the highest filled one, at this k-point. So some charge may have fallen towards that hole, or another final state may lie close by, and this shift is less sure.", "r²SCAN": 0.58, "PBEsol": 0.5}, {"member": "S_Sb(+1)", "note": "The Ga is on or near a site of its own, 2.5 Å from the nearest part of the defect, and has 1 S at 2.54 Å and 3 Sb at 2.67 Å.", "r²SCAN": 0.59, "HSE06": 0.63, "PBEsol": 0.52}, {"member": "Si_Sb(-1)", "note": "The Ga is on or near a site of its own, 2.4 Å from the nearest part of the defect, and has 1 Si at 2.43 Å and 3 Sb at 2.68 to 2.69 Å.", "r²SCAN": -0.4, "HSE06": -0.41, "PBEsol": -0.37}, {"member": "Te_Sb(+1)", "note": "The Ga is on or near a site of its own, 2.8 Å from the nearest part of the defect, and has 3 Sb at 2.64 to 2.65 Å and 1 Te at 2.76 Å.", "r²SCAN": 0.47, "HSE06": 0.49, "PBEsol": 0.42}], "agreement": {"margin": 0.1, "all methods": {"on_each_member's_sign": {"agree": 4, "disagree": 0}, "on_each_pair's_order": {"agree": 3, "disagree": 0, "too_close_to_tell": 3}}, "PBEsol against r²SCAN": {"on_each_member's_sign": {"agree": 4, "disagree": 0}, "on_each_pair's_order": {"agree": 3, "disagree": 0, "too_close_to_tell": 3}, "mean_difference": -0.0425, "mean_absolute_difference_as_percent_of_the_mean_size": 11.3, "mean_absolute_difference_in_changes_between_members_as_percent_of_their_mean_size": 11.4}, "HSE06 against r²SCAN": {"on_each_member's_sign": {"agree": 3, "disagree": 0}, "on_each_pair's_order": {"agree": 3, "disagree": 0}, "mean_difference": 0.0167, "mean_absolute_difference_as_percent_of_the_mean_size": 4.8, "mean_absolute_difference_in_changes_between_members_as_percent_of_their_mean_size": 5.1}}}, {"quantity": "the Sb 3d shift of the defect's own Sb, or else of the one whose bonds it changes most, or if our count of bonds finds none, of the one within 5.5 Å that has the largest initial-state shift, against its own site in the perfect crystal (or, if it's on none, the mean of the sites), in eV", "methods_and_checks": ["Each is a ΔSCF shift in VASP, with a whole core hole, on r²SCAN's structure in a cell of 216 sites, and is positive for a higher binding energy. A small v is a vacancy. This method missed its lab check: r²SCAN's shifts of hosts' atoms were a mean 56% off those measured for the same bonds at surfaces, at interfaces and in films, mostly too large at charged defects and too small at neutral ones, and its shifts of guests were 89% off. That of Si–H in silicon had the wrong sign, and no metal's line was checked. With one k-point, atoms that should be alike beside a deep defect in silicon can differ in their places and shifts, and the most shifted of them is the one given. This host's narrow gap probably gives it the same error."], "members": [{"member": "O_Sb(+1)", "note": "The Sb is on or near a site of its own, 5.0 Å from the nearest part of the defect, and has 4 Ga at 2.60 to 2.68 Å. It was chosen for its initial-state shift.", "r²SCAN": 0.27, "HSE06": 0.28, "PBEsol": 0.24}, {"member": "S_Sb(+1)", "note": "The Sb is on or near a site of its own, 4.3 Å from the nearest part of the defect, and has 4 Ga at 2.65 to 2.68 Å. It was chosen for its initial-state shift.", "r²SCAN": 0.21, "HSE06": 0.22, "PBEsol": 0.2}, {"member": "Si_Sb(-1)", "note": "The Sb is on or near a site of its own, 4.3 Å from the nearest part of the defect, and has 4 Ga at 2.65 to 2.69 Å. It was chosen for its initial-state shift.", "r²SCAN": -0.23, "HSE06": -0.23, "PBEsol": -0.21}, {"member": "Te_Sb(+1)", "note": "The Sb is on or near a site of its own, 4.3 Å from the nearest part of the defect, and has 4 Ga at 2.64 to 2.67 Å. It was chosen for its initial-state shift.", "r²SCAN": 0.22, "HSE06": 0.23, "PBEsol": 0.2}], "agreement": {"margin": 0.1, "all methods": {"on_each_member's_sign": {"agree": 4, "disagree": 0}, "on_each_pair's_order": {"agree": 3, "disagree": 0, "too_close_to_tell": 3}}, "HSE06 against r²SCAN": {"on_each_member's_sign": {"agree": 4, "disagree": 0}, "on_each_pair's_order": {"agree": 3, "disagree": 0, "too_close_to_tell": 3}, "mean_difference": 0.0075, "mean_absolute_difference_as_percent_of_the_mean_size": 3.2, "mean_absolute_difference_in_changes_between_members_as_percent_of_their_mean_size": 2.0}, "PBEsol against r²SCAN": {"on_each_member's_sign": {"agree": 4, "disagree": 0}, "on_each_pair's_order": {"agree": 3, "disagree": 0, "too_close_to_tell": 3}, "mean_difference": -0.01, "mean_absolute_difference_as_percent_of_the_mean_size": 8.6, "mean_absolute_difference_in_changes_between_members_as_percent_of_their_mean_size": 10.6}}}]}